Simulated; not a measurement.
{"formula": "La2Ta3Si4", "space_group": "P2_1/c", "property": "orbital make-up of the electronic states", "method": {"name": "r²SCAN, with Löwdin's projections of the states", "program": "our DFT code", "known_error": "In our tests on 61 crystals, our DFT code and VASP agreed within 0.05 eV on a centre and 1 point on a share nine times in ten, but another choice of orbitals often changes a share by 10 to 60% of itself, and typically moves a centre by 0.1 eV, or by 0.3 for an early metal's d and 0.7 for a metal's p."}, "notes": ["Our DFT code projects the states on free atoms' orbitals, made orthogonal by Löwdin's method, and our own script averages over energy, so counts and shares are approximate.", "A shell's centre is the mean energy of the middle 80% of its filled states, over all its element's atoms, and its marks are the means around their 10% and 90% points. Its count includes its share of the bonds, so a formally empty shell has one too.", "Energies are from the Fermi level, and states are counted down to −12 eV, or −17 for La 5d, Ta 5d and Si 3p. A shell may have gaps between its marks, so its centre is a mean and needn't be a level. Weight in a distant band can pull a mark far out, and the centre too.", "Densities of states are of both spins, and are converged to about 5%, except beside narrow peaks and in dips. Those at the Fermi level are averaged over about 0.1 eV, so beside a steep edge they take in its tail.", "The rest of the states lies in shells that aren't named, such as most elements' outer s, or in no orbital, as between the atoms. Most metals' empty p shells aren't projected on, so their neighbours' counts and shares take in part of that weight.", "The d shell of La is wide enough to take in part of the neighbours' states, so its weight in the filled states and at the Fermi level can be too high.", "The f shell of La is empty in the free atom, so its count is mixed in from other states, and its weight in the filled states and at the Fermi level depends much on the projection.", "These states are calculated without spin–orbit coupling, which would split Ta 5d."], "values": {"filled_shells": {"La 5d": {"electrons_per_atom": 2.5, "centre_eV": -2.6, "lower_mark_eV": -7.8, "upper_mark_eV": -0.5}, "La 4f": {"electrons_per_atom": 0.2, "centre_eV": -1.83, "lower_mark_eV": -5.2, "upper_mark_eV": -0.3}, "Ta 5d": {"electrons_per_atom": 4.1, "centre_eV": -2.13, "lower_mark_eV": -5.9, "upper_mark_eV": -0.5}, "Si 3p": {"electrons_per_atom": 2.9, "centre_eV": -3.03, "lower_mark_eV": -7.3, "upper_mark_eV": -1.3}}, "states_at_the_fermi_level_per_eV_per_atom": 0.5, "mean_states_per_eV_per_atom_in_ranges_from_the_fermi_level": {"−1.5 to 0 eV": 0.65, "−0.3 to 0 eV": 0.48, "0 to 0.3 eV": 0.37, "0 to 1.5 eV": 0.45}, "shares_at_the_fermi_level_percent": {"Ta 5d": 56, "La 5d": 22, "Si 3p": 11, "La 4f": 3, "the rest": 8}, "states_at_the_fermi_level_per_eV_per_atom_of_its_element": {"La 5d": 0.49, "La 4f": 0.074, "Ta 5d": 0.84, "Si 3p": 0.12}}, "structure": {"cell": {"a": 7.192, "b": 7.183, "c": 7.083, "beta": 108.86}, "sites": [["La", "4e", 0.3201, 0.1636, 0.4374], ["Ta", "2a", 0, 0, 0], ["Ta", "4e", 0.2351, 0.6725, 0.2505], ["Si", "4e", 0.0035, 0.1275, 0.6277], ["Si", "4e", 0.4037, 0.5453, 0.6199]], "relaxed_in": "r²SCAN", "starting_structure": "a guess, made by putting other elements into a known structure and scaling its cell"}, "ground_state": {"method": "r²SCAN", "program": "our DFT code", "energy_above_hull_meV_per_atom": 100, "magnetic_order": "none"}, "notes_on_the_results": {"notes": ["Within 1.5 eV of the Fermi level the density of states, per eV and atom and averaged over about 0.1 eV, is highest (0.85) at the lower end of that range. Within 1.5 eV of the Fermi level it is lowest (0.19) at +0.35 eV."]}, "run_times": {"this_property": ["Our DFT code, r²SCAN single point with density of states (18 atoms, 150 k-points, 900-point k-mesh for the density of states): 67 s on 16 vCPUs (AMD EPYC)."]}}